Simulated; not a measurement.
{"formula": "Cu3WTe4", "space_group": "P-43m", "property": "plasma frequency and Fermi velocity", "method": {"name": "r²SCAN+rVV10", "program": "The DFT code and BoltzTraP2 26.3.1", "known_error": "In our tests on 28 metals, its plasma frequencies missed the measured ones by 13% in the median and were mostly too high, most of all in the magnets Fe and FeSn, at 1.7 and 2.6 times the measured."}, "notes": ["BoltzTraP2 interpolated the bands from 110 irreducible k-points. The sums over the Fermi surface are at 300 K, without spin–orbit coupling. The plasma frequency is Drude's, unscreened. All electrons are taken to have one mean free path λ, which isn't calculated. Correlations that make electrons heavier are left out.", "These are the figures of the magnetic order that is given, and can change much with that order.", "The remaining notes are on the crystal's structure and ground state.", "The magnetic orders were compared without spin–orbit coupling, which is strong on W, and can change which is lowest.", "r²SCAN+rVV10 can give a metal moments that are too large, or that the real one lacks, and can choose the wrong order."], "structure": {"cell": {"a": 5.826}, "sites": [["Cu", "3c", 0, 0.5, 0.5], ["W", "1b", 0.5, 0.5, 0.5], ["Te", "4e", 0.2391, 0.2391, 0.2391]], "relaxed_in": "r²SCAN+rVV10", "starting_structure": "a guess, made by putting other elements into another crystal's structure, and relaxing or resizing it with learned potentials"}, "values": {"plasma_frequency_eV": 1.74, "rms_fermi_velocity_1e5_m_per_s": 2.36, "resistivity_times_mean_free_path_1e-16_ohm_m2": 40.7, "spin_polarisation_of_current_percent": 82}, "ground_state": {"method": "r²SCAN+rVV10", "program": "dft", "energy_above_hull_meV_per_atom": 77, "magnetic_order": "ferromagnetic"}, "notes_on_the_results": {"notes": ["The mean plasma frequency is 1.66 eV for the majority spin and 0.52 eV for the minority spin, which add in squares. In these sums the two spins have 0.42 and 0.09 states per eV and atom, with root-mean-square velocities of 2.48 and 1.67 × 10⁵ m/s. With one relaxation time, the current's spin polarisation is 82%, in favour of the majority spin."]}, "run_times": {"this_property": ["r²SCAN+rVV10 single point with band energies, 5 runs (8 atoms, 432 k-points, spin-polarised): from 14 s (bands at 28 k-points) to 64 s (bands at 320 k-points) on 16 vCPUs (AMD EPYC), summing to 2.6 min.", "BoltzTraP2, band interpolation and Boltzmann transport, 3 runs (8 atoms, 8 bands): from 3 s (56 irreducible k-points) to 4 s (28 irreducible k-points) on 4 vCPUs (Intel Xeon), summing to 10 s.", "Together these used 43 vCPU-minutes."]}}